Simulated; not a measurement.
{"material": "P-6m2 LiPd(10-11) on R-3c CaCO₃(10-14)", "family": "metals on semiconductors and insulators", "design": {"substrate": "CaCO3", "film": "LiPd", "fit": 1}, "method": "One abrupt interface between two stoichiometric slabs in vacuum, at 0 K, with the film strained to the substrate. Indices are on the axes of each space group's standard setting. Each crystal was relaxed beforehand in r²SCAN+rVV10 in VASP. The learned potential PET-MAD ranked its faces and endings, and with D3 chose the arrangement, and but for magnetic metals and some other magnets set the film's thinning and inner displacements and each slab's far face, which DFT holds as they are. r²SCAN+rVV10 in our DFT code (PAW, 480 eV, dipole correction) relaxed up to 6 Å on each side of the interface, and the same atoms of each slab alone, for up to three pairs of endings. The values are those of the pair with the highest work of separation less the cost of its two cuts, which is the potential's less what the bare slabs gain in DFT. Band edges are those of the unstrained bulk crystals in HSE06, plus any spin–orbit shift from r²SCAN in VASP, lined up by the atoms' potentials in each slab's middle, and followed to the interface along any field there.", "check_against_measurements": {"summary": "The barriers were compared with published measurements on 249 pairs, whatever face was measured and with a pair's two barriers related by its measured gap, and were 0.45 eV off for electrons and 0.53 for holes (root mean square), with the largest misses on wide gaps. Their differences between two substrates under one metal beat predicting none, though for electrons only narrowly without the gaps of over 5 eV, but those between two metals on one substrate didn't: they were 0.44 eV off against 0.38, though 70% of those measured at 0.2 eV or more had the right sign. The works were compared with those of 62 pairs, mostly from liquid drops on ceramics or glass and then raised by 28% (the median by which the solid metals' calculated surface energies exceed their liquids' measured surface tensions), and were 0.76 J/m² too high on average, most of all on nitrides, SiC and diamond, and their differences were worse than predicting none (1.04 against 0.54 J/m²). The dipole is unchecked. Where two metals' barriers were calculated to differ by 0.65 eV or more, the measured difference was typically a third of that, so a ranking of metals is the calculation's, and may not hold in real contacts. The 25 electron barriers that were calculated at 0.6 eV or less, with 1.5 eV or more for holes, were 0.5 eV too low on average. About a fifth of the library was added after this comparison: most of its magnets, ordered alloys and semimetals, every crystal of over 24 atoms, and those with Pr, Nd or a noble gas. Eleven electron barriers with those metals, seven of them Cr's, were then 0.77 eV off, or 0.43 without Cr on BN, which was 2.2 eV too low. Three more were stopped unfinished.", "properties": {"electron barrier": {"bar": "missed, with an error in a change of substrate of 0.63 eV, against a bar of 0.40 and 1.31 for predicting no change", "least_change_taken_as_resolved": "0.65 eV"}, "hole barrier": {"bar": "missed, with an error in a change of substrate of 0.80 eV, against a bar of 0.40 and 1.71 for predicting no change", "least_change_taken_as_resolved": "0.8 eV"}}, "failed": {"a barrier's change between two metals on one substrate": "an error of 0.44 eV, against a bar of 0.40 and 0.38 for predicting no change", "work of separation": "an error in a change of 1.04 J/m², against a bar of 0.45 and 0.54 for predicting no change"}}, "known_limit": "Against measurements of liquid metals on crystals with a gap, this method's works of separation did worse than predicting no change. They are those of ideal, clean faces, and can be many times the measured ones, above all on diamond, SiC and nitrides. Our DFT code often warns that a k-mesh, which is shifted off Γ, lacks the crystal's symmetry. For 107 bulk crystals with that warning, the HSE06 gaps were within 0.1 eV of VASP's. Its effect on the slabs is untested.", "warnings": ["Nothing tests how far the two crystals would react in time, or whether this interface could be grown. Other faces, endings or oxygen contents can give very different values."], "substrate": {"formula": "CaCO3", "space_group": "R-3c", "lattice_lengths_A": [5.006, 5.006, 16.782], "face": "(10-14)", "cells_in_the_ending": 1, "outer_planes_before_relaxing": "O₂, Ca₂C₂O₂ at 0.8 Å, O₂ at 1.6 Å", "on_the_relaxed_bare_face": "each element's outermost atom lies at a depth of 0.0 Å for O, 0.7 Å for C and 0.7 Å for Ca", "hse06_gap_eV": 7.13, "r2scan_rvv10_gap_without_spin_orbit_coupling_eV": 5.76, "spin_orbit_coupling_included": false, "bare_ionisation_energy_eV": 7.48, "bare_electron_affinity_eV": 0.34}, "film": {"formula": "LiPd", "space_group": "P-6m2", "lattice_lengths_A": [2.76, 2.76, 4.127], "face": "(10-11)", "cells_in_the_ending": 1, "outer_planes_before_relaxing": "Li, Pd at 0.3 Å, Li at 2.1 Å, Pd at 2.4 Å", "on_the_relaxed_bare_face": "each element's outermost atom lies at a depth of 0.0 Å for Li and 0.6 Å for Pd", "note": "The lattice lengths are the unstrained crystal's, and the bare levels the strained film's.", "bare_work_function_eV": 3.67}, "fit": "6 cells of LiPd(10-11) on 2 of CaCO₃(10-14), with [2-1-1-3] along [1-210], in 80.5 Å² and 192 atoms; the film is strained by +2.1% and −0.2% in the plane and −1.0% along its normal", "values": {"electron_barrier_eV": 2.95, "hole_barrier_eV": 4.19, "work_of_separation_J_per_m2": 0.78, "shortest_distance_across_A": 1.88, "interface_dipole_eV": 0.38}, "standard_errors": {}, "definitions": {"electron_barrier_eV": "The substrate's conduction edge less the Fermi level.", "hole_barrier_eV": "The Fermi level less the substrate's valence edge.", "work_of_separation_J_per_m2": "The energy to part the interface into two relaxed slabs, with the film still strained.", "shortest_distance_across_A": "The shortest distance between an atom of the substrate and one of the film.", "interface_dipole_eV": "How far joining raises the film's levels against the substrate's, from where a common vacuum level puts them."}, "search": ["the learned potential PET-MAD, with D3's dispersion, relaxed 32 placings, and has a work of separation of 1.00 J/m² for this one", "CaCO₃ ends, before relaxing and in one cell of its face, in O₂, Ca₂C₂O₂ at 0.8 Å, O₂ at 1.6 Å", "LiPd ends, before relaxing and in one cell of its face, in Li, Pd at 0.3 Å, Li at 2.1 Å, Pd at 2.4 Å"], "other_endings": [], "bonding": "shortest distance across 1.88 Å (Li–O, the film's atom first); contacts within 1.17 times their covalent radii and 0.7 Å of both atoms' shortest: Li–O 7.4 per nm² at 1.88–2.10 Å, Pd–Ca 7.4 per nm² at 3.05–3.47 Å", "structure": {"cell_A": [[5.006, 0.0, 0.0], [0.0, 16.089, 0.0], [0.0, 0.0, 43.2]], "symbols": "O O Ca Ca C C O O O O O O Ca Ca C C O O O O O O Ca Ca C C O O O O O O Ca Ca C C O O O O O O Ca Ca C C O O O O O O Ca Ca C C O O O O O O Ca Ca C C O O O O O O Ca Ca C C O O O O O O Ca Ca C C O O O O O O Ca Ca C C O O O O O O Ca Ca C C O O O O O O Ca Ca C C O O O O Pd Li Pd Li Pd Li Pd Li Pd Li Pd Li Pd Li Pd Li Pd Li Pd Li Pd Li Pd Li Pd Li Pd Li Pd Li Pd Li Pd Li Pd Li Pd Li Pd Li Pd Li Pd Li Pd Li Pd Li Pd Li Pd Li Pd Li Pd Li Pd Li Pd Li Pd Li Pd Li Pd Li Pd Li Pd Li Pd Li", "substrate_atoms": 120, "positions_from_the_learned_potential_A": [[4.18, 1.81, 7.25], [0.81, 5.83, 7.25], [2.48, 4.45, 8.0], [2.52, 0.43, 8.0], [0.02, 6.56, 7.92], [4.97, 2.53, 7.92], [3.74, 6.44, 7.83], [1.25, 2.42, 7.83], [0.5, 7.47, 8.72], [4.49, 3.44, 8.73], [1.89, 4.85, 10.2], [3.11, 0.83, 10.2], [0.0, 7.7, 10.97], [5.0, 3.68, 10.97], [2.49, 1.65, 10.98], [2.51, 5.67, 10.98], [1.21, 1.68, 10.98], [3.79, 5.7, 10.99], [3.16, 2.43, 11.75], [1.84, 6.45, 11.75], [4.36, 7.95, 13.22], [0.65, 3.93, 13.22], [2.5, 2.72, 14.0], [2.5, 6.74, 14.0], [0.0, 4.73, 14.0], [0.0, 0.71, 14.0], [3.72, 4.73, 14.0], [1.29, 0.71, 14.0], [0.65, 5.53, 14.77], [4.36, 1.51, 14.77], [1.86, 3.02, 16.23], [3.15, 7.04, 16.23], [0.0, 5.84, 17.01], [0.0, 1.81, 17.01], [2.5, 7.85, 17.01], [2.5, 3.82, 17.01], [1.21, 7.85, 17.01], [3.79, 3.82, 17.01], [3.15, 0.61, 17.79], [1.86, 4.63, 17.79], [4.52, 6.07, 19.28], [0.65, 2.18, 19.24], [2.51, 0.96, 19.99], [2.49, 4.95, 20.01], [0.0, 2.97, 20.0], [4.93, 6.88, 20.17], [3.72, 2.97, 20.02], [1.18, 6.98, 20.47], [0.64, 3.77, 20.79], [4.1, 7.59, 20.84], [1.51, 1.33, 22.16], [3.06, 4.9, 22.35], [4.95, 3.61, 22.97], [5.0, 15.74, 22.97], [2.59, 5.76, 23.18], [2.35, 1.86, 22.97], [1.31, 5.69, 23.49], [3.61, 1.72, 22.83], [3.32, 6.68, 23.67], [1.86, 2.55, 23.96], [4.18, 9.86, 7.25], [0.81, 13.87, 7.25], [2.48, 12.49, 8.0], [2.52, 8.47, 8.0], [0.02, 14.6, 7.92], [4.97, 10.58, 7.92], [3.74, 14.49, 7.83], [1.25, 10.46, 7.83], [0.5, 15.52, 8.72], [4.49, 11.49, 8.73], [1.89, 12.9, 10.2], [3.11, 8.87, 10.2], [0.0, 15.75, 10.97], [5.0, 11.73, 10.97], [2.49, 9.69, 10.98], [2.51, 13.71, 10.98], [1.21, 9.72, 10.98], [3.79, 13.74, 10.99], [3.16, 10.47, 11.75], [1.84, 14.49, 11.75], [4.36, 15.99, 13.22], [0.65, 11.97, 13.22], [2.5, 10.76, 14.0], [2.5, 14.79, 14.0], [0.0, 12.77, 14.0], [0.0, 8.75, 14.0], [3.72, 12.77, 14.0], [1.29, 8.75, 14.0], [0.65, 13.58, 14.77], [4.36, 9.56, 14.77], [1.86, 11.06, 16.23], [3.15, 15.09, 16.23], [0.0, 13.88, 17.01], [0.0, 9.86, 17.01], [2.5, 15.89, 17.01], [2.5, 11.87, 17.01], [1.21, 15.89, 17.01], [3.79, 11.87, 17.01], [3.15, 8.65, 17.79], [1.86, 12.67, 17.79], [4.39, 14.1, 19.28], [0.43, 9.94, 19.32], [2.48, 9.02, 19.99], [2.48, 13.04, 20.07], [4.97, 10.85, 20.1], [0.01, 14.99, 19.97], [3.7, 10.99, 20.24], [1.3, 15.05, 19.91], [0.77, 11.58, 20.78], [4.37, 15.81, 20.72], [2.04, 9.33, 22.4], [3.65, 13.6, 22.35], [0.24, 11.91, 23.0], [0.33, 7.76, 22.77], [2.6, 14.17, 22.82], [2.86, 10.05, 23.06], [1.43, 13.81, 22.45], [4.08, 9.64, 23.32], [2.73, 15.18, 23.61], [2.56, 11.23, 23.47], [4.07, 13.5, 35.95], [1.52, 14.2, 35.93], [4.86, 15.2, 34.0], [2.3, 15.91, 33.72], [1.42, 14.21, 31.98], [3.91, 14.94, 31.65], [2.17, 15.91, 29.95], [0.44, 13.94, 29.59], [3.71, 14.91, 27.9], [1.26, 15.62, 27.58], [0.18, 13.84, 25.88], [2.73, 14.77, 25.43], [4.91, 10.82, 35.95], [2.35, 11.52, 35.93], [0.68, 12.52, 34.0], [3.13, 13.23, 33.72], [2.25, 11.53, 31.98], [4.75, 12.26, 31.65], [2.95, 13.23, 29.95], [1.27, 11.27, 29.58], [4.42, 12.22, 27.91], [1.97, 12.95, 27.51], [0.82, 11.17, 25.94], [3.13, 11.9, 25.23], [0.73, 8.14, 35.95], [3.19, 8.83, 35.93], [1.52, 9.84, 34.0], [3.96, 10.55, 33.72], [3.09, 8.85, 31.98], [0.58, 9.57, 31.65], [3.79, 10.54, 29.97], [2.17, 8.57, 29.59], [0.31, 9.53, 27.97], [2.82, 10.25, 27.51], [1.72, 8.51, 25.94], [4.22, 9.23, 25.27], [1.57, 5.46, 35.95], [4.02, 6.15, 35.93], [2.35, 7.16, 34.0], [4.8, 7.87, 33.72], [3.92, 6.16, 31.98], [1.41, 6.89, 31.65], [4.68, 7.85, 29.99], [3.06, 5.9, 29.58], [1.28, 6.86, 27.98], [3.82, 7.6, 27.54], [3.0, 5.89, 26.05], [0.55, 6.11, 25.35], [2.4, 2.77, 35.95], [4.86, 3.47, 35.93], [3.19, 4.48, 34.0], [0.63, 5.19, 33.72], [4.76, 3.48, 31.98], [2.24, 4.21, 31.65], [0.56, 5.18, 30.0], [3.9, 3.22, 29.6], [2.21, 4.19, 27.94], [4.75, 4.92, 27.65], [4.07, 3.26, 26.05], [1.67, 3.7, 25.45], [3.24, 0.09, 35.95], [0.68, 0.79, 35.93], [4.02, 1.79, 34.0], [1.46, 2.51, 33.72], [0.58, 0.8, 31.98], [3.08, 1.53, 31.65], [1.39, 2.5, 29.97], [4.67, 0.54, 29.6], [2.99, 1.51, 27.91], [0.57, 2.21, 27.64], [4.67, 0.51, 25.99], [2.19, 1.31, 25.43]], "relaxed_positions_A": [[4.18, 1.81, 7.25], [0.81, 5.83, 7.25], [2.48, 4.45, 8.0], [2.52, 0.43, 8.0], [0.02, 6.56, 7.92], [4.97, 2.53, 7.92], [3.74, 6.44, 7.83], [1.25, 2.42, 7.83], [0.5, 7.47, 8.72], [4.49, 3.44, 8.73], [1.89, 4.85, 10.2], [3.11, 0.83, 10.2], [0.0, 7.7, 10.97], [5.0, 3.68, 10.97], [2.49, 1.65, 10.98], [2.51, 5.67, 10.98], [1.21, 1.68, 10.98], [3.79, 5.7, 10.99], [3.16, 2.43, 11.75], [1.84, 6.45, 11.75], [4.36, 7.95, 13.22], [0.65, 3.93, 13.22], [2.5, 2.72, 14.0], [2.5, 6.74, 14.0], [0.0, 4.73, 14.0], [0.0, 0.71, 14.0], [3.72, 4.73, 14.0], [1.29, 0.71, 14.0], [0.65, 5.53, 14.77], [4.36, 1.51, 14.77], [1.86, 3.02, 16.23], [3.15, 7.04, 16.23], [0.0, 5.84, 17.01], [0.0, 1.81, 17.01], [2.5, 7.85, 17.01], [2.5, 3.82, 17.01], [1.21, 7.85, 17.01], [3.79, 3.82, 17.01], [3.15, 0.61, 17.79], [1.86, 4.63, 17.79], [4.48, 6.11, 19.24], [0.7, 2.21, 19.21], [2.52, 0.97, 20.05], [2.51, 4.94, 20.04], [0.02, 2.99, 19.96], [4.95, 6.91, 20.12], [3.74, 2.97, 19.91], [1.22, 6.97, 20.38], [0.61, 3.8, 20.76], [4.17, 7.65, 20.81], [1.39, 1.35, 22.13], [3.05, 4.89, 22.33], [4.89, 3.58, 22.99], [4.97, 15.73, 23.0], [2.53, 5.78, 23.1], [2.3, 1.87, 22.89], [1.25, 5.66, 23.43], [3.53, 1.72, 22.62], [3.21, 6.78, 23.48], [1.9, 2.57, 23.9], [4.18, 9.86, 7.25], [0.81, 13.87, 7.25], [2.48, 12.49, 8.0], [2.52, 8.47, 8.0], [0.02, 14.6, 7.92], [4.97, 10.58, 7.92], [3.74, 14.49, 7.83], [1.25, 10.46, 7.83], [0.5, 15.52, 8.72], [4.49, 11.49, 8.73], [1.89, 12.9, 10.2], [3.11, 8.87, 10.2], [0.0, 15.75, 10.97], [5.0, 11.73, 10.97], [2.49, 9.69, 10.98], [2.51, 13.71, 10.98], [1.21, 9.72, 10.98], [3.79, 13.74, 10.99], [3.16, 10.47, 11.75], [1.84, 14.49, 11.75], [4.36, 15.99, 13.22], [0.65, 11.97, 13.22], [2.5, 10.76, 14.0], [2.5, 14.79, 14.0], [0.0, 12.77, 14.0], [0.0, 8.75, 14.0], [3.72, 12.77, 14.0], [1.29, 8.75, 14.0], [0.65, 13.58, 14.77], [4.36, 9.56, 14.77], [1.86, 11.06, 16.23], [3.15, 15.09, 16.23], [0.0, 13.88, 17.01], [0.0, 9.86, 17.01], [2.5, 15.89, 17.01], [2.5, 11.87, 17.01], [1.21, 15.89, 17.01], [3.79, 11.87, 17.01], [3.15, 8.65, 17.79], [1.86, 12.67, 17.79], [4.39, 14.11, 19.25], [0.47, 9.98, 19.27], [2.47, 9.02, 20.01], [2.48, 13.06, 20.11], [4.97, 10.88, 20.05], [0.02, 15.0, 19.92], [3.69, 10.99, 20.15], [1.3, 15.06, 19.83], [0.73, 11.62, 20.75], [4.39, 15.81, 20.67], [2.03, 9.39, 22.32], [3.65, 13.64, 22.31], [0.25, 11.93, 23.04], [0.36, 7.78, 22.82], [2.59, 14.21, 22.76], [2.87, 10.1, 22.98], [1.44, 13.83, 22.35], [4.07, 9.67, 23.23], [2.68, 15.21, 23.56], [2.59, 11.29, 23.37], [4.08, 13.5, 36.0], [1.53, 14.2, 35.98], [4.87, 15.2, 34.05], [2.31, 15.92, 33.76], [1.43, 14.21, 32.03], [3.92, 14.94, 31.7], [2.15, 15.9, 29.99], [0.43, 13.94, 29.62], [3.67, 14.89, 27.92], [1.24, 15.62, 27.58], [0.13, 13.83, 25.89], [2.67, 14.77, 25.39], [4.92, 10.82, 36.0], [2.37, 11.52, 35.98], [0.7, 12.52, 34.05], [3.14, 13.24, 33.76], [2.27, 11.53, 32.03], [4.76, 12.26, 31.7], [2.94, 13.23, 29.99], [1.27, 11.27, 29.6], [4.38, 12.21, 27.94], [1.93, 12.95, 27.5], [0.75, 11.16, 25.95], [3.06, 11.89, 25.2], [0.75, 8.14, 36.0], [3.2, 8.84, 35.98], [1.53, 9.84, 34.05], [3.98, 10.55, 33.76], [3.1, 8.85, 32.03], [0.59, 9.58, 31.7], [3.78, 10.54, 30.01], [2.17, 8.57, 29.62], [0.27, 9.53, 27.99], [2.79, 10.24, 27.5], [1.65, 8.5, 25.95], [4.14, 9.23, 25.23], [1.58, 5.46, 36.0], [4.03, 6.16, 35.98], [2.36, 7.16, 34.05], [4.81, 7.87, 33.76], [3.93, 6.17, 32.03], [1.42, 6.9, 31.7], [4.67, 7.85, 30.02], [3.05, 5.9, 29.61], [1.26, 6.85, 28.0], [3.81, 7.6, 27.53], [2.98, 5.89, 26.06], [0.52, 6.07, 25.35], [2.41, 2.78, 36.0], [4.87, 3.48, 35.98], [3.2, 4.48, 34.05], [0.64, 5.19, 33.76], [4.77, 3.49, 32.03], [2.26, 4.21, 31.7], [0.55, 5.17, 30.03], [3.88, 3.21, 29.62], [2.18, 4.18, 27.96], [4.73, 4.91, 27.66], [4.05, 3.25, 26.04], [1.68, 3.71, 25.41], [3.25, 0.1, 36.0], [0.7, 0.79, 35.98], [4.03, 1.8, 34.05], [1.47, 2.51, 33.76], [0.6, 0.8, 32.03], [3.09, 1.53, 31.7], [1.38, 2.49, 30.0], [4.66, 0.53, 29.62], [2.96, 1.5, 27.92], [0.55, 2.21, 27.64], [4.63, 0.49, 26.01], [2.15, 1.32, 25.41]], "largest_force_eV_per_A": 0.172}, "run_times": ["structure search with the learned potential PET-MAD and D3 (192 atoms): 908 s on 16 vCPUs (AMD EPYC).", "r²SCAN+rVV10 potentials and edges of a bulk crystal in our DFT code (10 atoms): 12 s on 16 vCPUs (Intel Xeon).", "HSE06 band edges of a bulk crystal in our DFT code (10 atoms): 6 s on 16 vCPUs (AMD EPYC).", "r²SCAN+rVV10 relaxation of a slab in our DFT code, 3 runs (72 to 192 atoms): 94 to 994 s each on 16 vCPUs (AMD EPYC).", "r²SCAN+rVV10 single point of a slab in our DFT code, 3 runs (72 to 192 atoms): 56 to 306 s each on 16 vCPUs (AMD EPYC, Intel Xeon)."]}